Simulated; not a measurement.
{"property": "nucleation of a metal on a surface: a small cluster", "metal": "Ru", "atoms": 2, "substrate": "bare Ge(100), with buckled dimers (p(2×2))", "series": ["Ru clusters on bare Ge(100), with buckled dimers (p(2×2)), by the number of atoms", "Clusters of 2 atoms on bare Ge(100), with buckled dimers (p(2×2)), by the metal", "Clusters of 2 Ru atoms, by the substrate"], "slab": "The slab was cut from the bulk crystal, with 7 atomic layers and an H-capped back. The lowest 2 layers and their H are held. Its cell has 72 atoms. The p(2×2) buckling stands in for the real face's closely related c(4×2).", "method": "Plane-wave PAW DFT, with a dipole correction, a 2×2 k-mesh shifted off Γ and 0.03 eV of Gaussian smearing, from which the energies are extrapolated to none. r²SCAN+rVV10 (cutoff 510 eV) chose the structures. PBEsol (510 eV) and rev-vdW-DF2 (510 eV) relaxed those again wherever they give a value, with no wider search. All are on r²SCAN+rVV10's lattice. HSE06+D3(BJ) (510 eV) gives single points on r²SCAN+rVV10's structures. In the DFT code each final energy had a search for lower electronic states with collinear spins, which doesn't try every magnetic order. There is no spin–orbit, zero-point or thermal term, and no vibrations were calculated. The free atom is in each method's lowest state, which needn't be the real atom's.", "search": "The learned potentials PET-MAD-S v1.6.0 and PET-OMat-S v1.0.0 (with D3) and a third one relaxed 486 random, grown and altered starts, some of them as deep as the lone adatom, and any that split or came within 4.3 Å of its periodic image was dropped. r²SCAN+rVV10 at 450 eV on a 1×1 k-mesh shifted off Γ began to relax 24 of their low structures, and went on with 11, of which 4 had the full settings. A potential also chose some of the relaxations' steps, but every structure here ends on DFT's own forces (at most 0.06 eV/Å, or 0.08 in the other relaxed methods). The lone adatom was relaxed from a structure that another search had found.", "definitions": "On the learned potentials most of this metal's clusters break bonds of this surface, so flat and heaped ones aren't compared. The energies are of the lowest structure that was met by relaxing clusters onto the surface, and include any reaction, so the binding against free atoms is only a lower bound. A positive binding is a gain.", "known_errors": "This method missed our own marks against measurements. In r²SCAN+rVV10, dimers' binding on metals had a median error of 47% (0.09 eV; always guessing the measured median gives 34%), too strong in 6 of 14, with the right sign in 10 of 11 changes over 0.1 eV. Lone atoms' binding, nearly all on metals, had a median error of 26% (0.53 eV; always guessing the measured median gives 15%), too strong in 21 of 26, with the right sign in 48 of 62 changes over 0.1 eV. Whether the flat cluster of six is the lower gave the observed wetting in 50 of 59 pairs, and wrongly said 'wets' in 9 and 'does not wet' in 0, while guessing that metals alone are wetted gets 50. No nitride, silica or passivated face was among these. A search of twice the effort from another seed, on 5 random pairs of this sort, ended over 0.1 eV lower for 3 of 10 structures and as much higher for 1 (by at most 0.6 eV, or 4% of that one's binding against free atoms).", "doubts": ["Some of these results are doubtful; see the notes after them."], "energies_eV": {"binding per atom, against lone adatoms": {"r²SCAN+rVV10": -0.69, "PBEsol": -0.67, "rev-vdW-DF2": -0.54, "HSE06+D3(BJ)": -0.52}, "energy per atom over the bulk metal": {"r²SCAN+rVV10": 1.01, "PBEsol": 0.69, "rev-vdW-DF2": 0.86}, "binding per atom, against free atoms": {"r²SCAN+rVV10": 5.66, "PBEsol": 7.08, "rev-vdW-DF2": 6.3, "HSE06+D3(BJ)": 5.04}}, "agreement_on_the_sign": {"binding per atom, against lone adatoms": "all 4 methods agree"}, "structures_in_r²SCAN+rVV10": {"surface_cell_ang": [[11.31, 0.0], [0.0, 11.31]], "lowest": {"shape": "a line", "distances_between_neighbours_ang": [2.74], "each_atom's_nearest_in_the_slab_ang": ["Ge 2.40, Ge 2.52, Ge 2.53, Ge 2.67, Ge 2.68, Ge 2.69", "Ge 2.37, Ge 2.50, Ge 2.50, Ge 2.51, Ge 2.54"], "heights_over_the_clean_slab's_highest_atom_but_H_ang": [-1.99, -2.92], "slab_bonds_parted": {"Ge–Ge": 2}, "largest_move_of_a_slab_atom_but_H_ang": 1.28, "bader_charge_e": -0.7, "atoms'_Hirshfeld_moments_muB": [0.0, 0.0], "moment_of_the_cell_muB": 0.0, "highest_filled_and_lowest_empty_level_on_the_mesh_from_the_vacuum_eV": [-4.9, -4.58], "binding_within_the_cluster_lifted_off_and_frozen_eV": 1.79, "binding_of_that_frozen_cluster_to_the_slab_eV": 9.52, "distance_to_its_periodic_image_ang": 9.4, "atoms_from_its_middle_ang": ["Ru 0.77 -1.03 0.47", "Ru -0.77 1.03 -0.47"], "nearest_slab_atoms_ang": ["Ge -0.91 3.39 -0.55", "Ge 0.63 -0.95 -1.93", "Ge 1.73 1.08 -0.51", "Ge -2.41 1.92 -2.14", "Ge 0.29 1.26 1.80", "Ge 3.25 -0.91 0.95", "Ge -1.81 -0.69 1.08", "Ge -1.11 -2.83 -0.17", "Ge 0.95 -3.66 1.00", "Ge 1.88 -2.15 2.68", "Ge -0.24 -0.76 3.12", "Ge -3.61 0.56 -0.51", "Ge -0.84 0.49 -3.41"]}}, "states_in_HSE06+D3(BJ)": {"lowest": {"moment_of_the_cell_muB": 0.0, "highest_filled_and_lowest_empty_level_on_the_mesh_from_the_vacuum_eV": [-4.92, -4.37]}, "clean slab": {"band_edges_from_the_vacuum_on_a_2x2_mesh_through_Gamma_eV": [-5.05, -4.41]}}, "lone_adatom": {"binding_against_the_free_atom_eV": {"r²SCAN+rVV10": 6.34, "PBEsol": 7.75, "rev-vdW-DF2": 6.84, "HSE06+D3(BJ)": 5.55}, "in_r²SCAN+rVV10": {"each_atom's_nearest_in_the_slab_ang": ["Ge 2.32, Ge 2.60, Ge 2.61"], "heights_over_the_clean_slab's_highest_atom_but_H_ang": [-2.16], "slab_bonds_parted": {"Ge–Ge": 2}, "largest_move_of_a_slab_atom_but_H_ang": 1.15, "bader_charge_e": -0.38, "atoms'_Hirshfeld_moments_muB": [0.0], "moment_of_the_cell_muB": 0.0, "highest_filled_and_lowest_empty_level_on_the_mesh_from_the_vacuum_eV": [-4.73, -4.51]}}, "free_atom's_unpaired_electrons": {"r²SCAN+rVV10": 4.0, "PBEsol": 4.0, "rev-vdW-DF2": 4.0, "HSE06+D3(BJ)": 4.0}, "bulk_metal_cohesive_energy_eV": {"r²SCAN+rVV10": 6.67, "PBEsol": 7.77, "rev-vdW-DF2": 7.16}, "clean_slab_in_r²SCAN+rVV10": {"band_edges_from_the_vacuum_on_a_2x2_mesh_through_Gamma_eV": [-4.95, -4.65]}, "notes_on_the_results": {"doubts": ["The lone adatom lies 2.2 Å below the slab's highest atom but H, and so in the surface or a hollow of it.", "An atom of the lowest cluster lies 2.9 Å below the slab's highest atom but H, and so in the surface or a hollow of it.", "The cluster that the energies use lies wholly beneath the slab's top layer, so they say nothing of how the metal binds to this surface or wets it.", "On the learned potentials, bonds of the slab parted under 100% of the clusters of four that were let down on it. Such structures are many, so a lower one may well have been missed, for the lone adatom too.", "The program questioned the state or energy of the lone adatom in HSE06+D3(BJ) (dispersion_reference_change)."]}, "run_times": ["relaxations with a learned potential, and not DFT, 3 runs (73 to 74 atoms): 6 to 14 s each on one shared H100.", "search for a cluster's structures on the learned potential PET-MAD-S v1.6.0, 2 runs (73 to 74 atoms): 264 to 881 s each on 8 vCPUs (AMD EPYC).", "search for a cluster's structures on the learned potential PET-OMat-S v1.0.0, 2 runs (73 to 74 atoms): 168 to 584 s each on 8 vCPUs (AMD EPYC, Intel Xeon).", "r²SCAN+rVV10 points of a first look at a cluster, in the DFT code, 12 runs (73 to 74 atoms): 202 to 828 s each on 8 vCPUs (AMD EPYC, Intel Xeon).", "r²SCAN+rVV10 points of a first look at a cluster (first steps chosen on PET-MAD-S v1.6.0, corrected to them), in the DFT code, 4 runs (73 to 74 atoms): 140 to 763 s each on 8 vCPUs (AMD EPYC, Intel Xeon).", "r²SCAN+rVV10 points of a first look at a cluster (first steps chosen on PET-OMat-S v1.0.0, corrected to them), in the DFT code, 5 runs (73 to 74 atoms): 164 to 850 s each on 8 vCPUs (AMD EPYC, Intel Xeon).", "r²SCAN+rVV10 points that relax a cluster, in the DFT code, 4 runs (73 to 74 atoms): 30 to 477 s each on 8 vCPUs (AMD EPYC, Intel Xeon).", "r²SCAN+rVV10 points that relax a cluster (first steps chosen on PET-OMat-S v1.0.0, corrected to them), in the DFT code, 5 runs (73 to 74 atoms): 219 to 490 s each on 8 vCPUs (AMD EPYC, Intel Xeon).", "r²SCAN+rVV10 points that relax a cluster, with the search for lower states, in the DFT code, 2 runs (73 to 74 atoms): 564 to 581 s each on 16 vCPUs (AMD EPYC).", "search for a cluster's structures at the lone adatom's depth, on the learned potential PET-MAD-S v1.6.0, 4 runs (74 atoms): 86 to 143 s each on 16 vCPUs (AMD EPYC, Intel Xeon).", "search for a cluster's structures at the lone adatom's depth, on the learned potential PET-OMat-S v1.0.0, 4 runs (74 atoms): 62 to 94 s each on 16 vCPUs (AMD EPYC, Intel Xeon).", "r²SCAN+rVV10 points that relax a cluster, with the search for lower states (first steps chosen on PET-OMat-S v1.0.0, corrected to them), in the DFT code (74 atoms): 532 s on 16 vCPUs (Intel Xeon).", "r²SCAN+rVV10 points of a first look at a cluster (first steps chosen on PET-MAD-S v1.6.0, corrected to them), in the DFT code, 4 runs (74 atoms): 25 to 28 s each on one H100.", "r²SCAN+rVV10 points of a first look at a cluster (first steps chosen on PET-OMat-S v1.0.0, corrected to them), in the DFT code, 5 runs (74 atoms): 21 to 42 s each on one H100.", "r²SCAN+rVV10 points that relax a cluster (first steps chosen on PET-MAD-S v1.6.0, corrected to them), in the DFT code, 2 runs (74 atoms): 18 to 25 s each on one H100.", "r²SCAN+rVV10 points that relax a cluster, with the search for lower states (first steps chosen on PET-MAD-S v1.6.0, corrected to them), in the DFT code (74 atoms): 35 s on one H100.", "r²SCAN+rVV10 points that relax a cluster (first steps chosen on PET-OMat-S v1.0.0, corrected to them), in the DFT code, 3 runs (74 atoms): 23 to 33 s each on one H100.", "r²SCAN+rVV10 points that relax a cluster, with the search for lower states (first steps chosen on PET-OMat-S v1.0.0, corrected to them), in the DFT code (74 atoms): 36 s on one H100.", "PBEsol points that relax a cluster, with the search for lower states (first steps chosen on PET-OMat-S v1.0.0, corrected to them), in the DFT code (74 atoms): 29 s on one H100.", "rev-vdW-DF2 points that relax a cluster, with the search for lower states (first steps chosen on PET-OMat-S v1.0.0, corrected to them), in the DFT code (74 atoms): 29 s on one H100.", "HSE06+D3(BJ) single point of a cluster on its slab, with the search for lower states, in the DFT code, 2 runs (73 to 74 atoms): 74 to 79 s each on one H100.", "r²SCAN+rVV10 single points of a cluster lifted off its slab, with the search for lower states, in the DFT code (2 atoms): 22 s on one H100.", "r²SCAN+rVV10 relaxation of a clean slab (72 atoms): 172 s on 16 vCPUs (AMD EPYC).", "test of whether clusters break a slab's bonds, on the learned potential PET-MAD-S v1.6.0 (76 atoms): 329 s on 4 vCPUs (AMD EPYC).", "test of whether clusters break a slab's bonds, on the learned potential PET-OMat-S v1.0.0 (76 atoms): 231 s on 4 vCPUs (AMD EPYC).", "drawing of a cluster's random starts, 5 runs (73 to 75 atoms): 3 to 4 s each on 4 vCPUs (AMD EPYC).", "r²SCAN+rVV10 points that relax a cluster (first steps chosen on PET-MAD-S v1.6.0, corrected to them), in the DFT code (73 atoms): 502 s on 8 vCPUs (Intel Xeon).", "r²SCAN+rVV10 points that relax a cluster, with the search for lower states (first steps chosen on PET-MAD-S v1.6.0, corrected to them), in the DFT code (73 atoms): 982 s on 16 vCPUs (Intel Xeon).", "PBEsol relaxation of a clean slab, 2 runs (72 atoms): 30 to 645 s each on 16 vCPUs (AMD EPYC, Intel Xeon).", "PBEsol points that relax a cluster, with the search for lower states (first steps chosen on PET-MAD-S v1.6.0, corrected to them), in the DFT code (73 atoms): 423 s on 16 vCPUs (AMD EPYC).", "rev-vdW-DF2 relaxation of a clean slab, 2 runs (72 atoms): 38 to 236 s each on 16 vCPUs (AMD EPYC).", "rev-vdW-DF2 points that relax a cluster, with the search for lower states (first steps chosen on PET-MAD-S v1.6.0, corrected to them), in the DFT code (73 atoms): 492 s on 16 vCPUs (AMD EPYC).", "HSE06+D3(BJ) single point of a cluster on its slab, with the search for lower states, in the DFT code (73 atoms): 64 s on one H200.", "r²SCAN+rVV10 points that relax a cluster, with the search for lower states, in the DFT code (73 atoms): 30 s on one H100.", "PBEsol points that relax a cluster, with the search for lower states, in the DFT code (73 atoms): 31 s on one H100.", "rev-vdW-DF2 points that relax a cluster, with the search for lower states, in the DFT code (73 atoms): 29 s on one H100.", "r²SCAN+rVV10 single point of a clean slab, with the search for lower states, in the DFT code (72 atoms): 139 s on 16 vCPUs (AMD EPYC).", "r²SCAN+rVV10 states of a free atom in the DFT code (1 atoms): 43 s on 8 vCPUs (AMD EPYC).", "r²SCAN+rVV10 relaxation of a bulk metal in the DFT code (2 atoms): 17 s on 8 vCPUs (AMD EPYC).", "r²SCAN+rVV10 single point of a clean slab, for its band edges, in the DFT code (72 atoms): 9 s on one H200.", "PBEsol single point of a clean slab, with the search for lower states, in the DFT code (72 atoms): 320 s on 16 vCPUs (Intel Xeon).", "PBEsol states of a free atom in the DFT code (1 atoms): 14 s on 8 vCPUs (AMD EPYC).", "PBEsol relaxation of a bulk metal in the DFT code (2 atoms): 10 s on 8 vCPUs (AMD EPYC).", "rev-vdW-DF2 single point of a clean slab, with the search for lower states, in the DFT code (72 atoms): 114 s on 16 vCPUs (AMD EPYC).", "rev-vdW-DF2 states of a free atom in the DFT code (1 atoms): 30 s on 8 vCPUs (AMD EPYC).", "rev-vdW-DF2 relaxation of a bulk metal in the DFT code (2 atoms): 11 s on 8 vCPUs (AMD EPYC).", "HSE06+D3(BJ) single point of a clean slab, with the search for lower states, in the DFT code (72 atoms): 42 s on one H200.", "HSE06+D3(BJ) states of a free atom in the DFT code (1 atoms): 48 s on 8 vCPUs (AMD EPYC).", "HSE06+D3(BJ) single point of a clean slab, for its band edges, in the DFT code (72 atoms): 19 s on one H200."]}